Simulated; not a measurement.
{"formula": "HfZr12Bi3", "space_group": "Pmmm", "property": "orbital make-up of the electronic states", "method": {"name": "r²SCAN, with Löwdin's projections of the states", "program": "our DFT code", "known_error": "In our tests on 61 crystals, our DFT code and VASP agreed within 0.05 eV on a centre and 1 point on a share nine times in ten, but another choice of orbitals often changes a share by 10 to 60% of itself, and typically moves a centre by 0.1 eV, or by 0.3 for an early metal's d and 0.7 for a metal's p."}, "notes": ["Our DFT code projects the states on free atoms' orbitals, made orthogonal by Löwdin's method, and our own script averages over energy, so counts and shares are approximate.", "A shell's centre is the mean energy of the middle 80% of its filled states, over all its element's atoms, and its marks are the means around their 10% and 90% points. Its count includes its share of the bonds, so a formally empty shell has one too.", "Energies are from the Fermi level, and states are counted down to −17 eV. A shell may have gaps between its marks, so its centre is a mean and needn't be a level. Weight in a distant band can pull a mark far out, and the centre too.", "Densities of states are of both spins, and are converged to about 5%, except beside narrow peaks and in dips. Those at the Fermi level are averaged over about 0.1 eV, so beside a steep edge they take in its tail.", "The rest of the states lies in shells that aren't named, such as most elements' outer s, or in no orbital, as between the atoms. Most metals' empty p shells aren't projected on, so their neighbours' counts and shares take in part of that weight.", "These states are calculated without spin–orbit coupling, which would split Bi 6p and Hf 5d."], "values": {"filled_shells": {"Hf 5d": {"electrons_per_atom": 3.0, "centre_eV": -1.11, "lower_mark_eV": -2.2, "upper_mark_eV": -0.3}, "Zr 4d": {"electrons_per_atom": 3.2, "centre_eV": -1.33, "lower_mark_eV": -3.7, "upper_mark_eV": -0.2}, "Bi 6s": {"electrons_per_atom": 1.6, "centre_eV": -11.79, "lower_mark_eV": -12.0, "upper_mark_eV": -10.2}, "Bi 6p": {"electrons_per_atom": 3.6, "centre_eV": -3.69, "lower_mark_eV": -4.8, "upper_mark_eV": -1.7}}, "states_at_the_fermi_level_per_eV_per_atom": 1.21, "mean_states_per_eV_per_atom_in_ranges_from_the_fermi_level": {"−1.5 to 0 eV": 1.23, "−0.3 to 0 eV": 1.28, "0 to 0.3 eV": 1.2, "0 to 1.5 eV": 0.83}, "shares_at_the_fermi_level_percent": {"Zr 4d": 81, "Hf 5d": 5, "Bi 6p": 3, "the rest": 11}, "states_at_the_fermi_level_per_eV_per_atom_of_its_element": {"Hf 5d": 0.97, "Zr 4d": 1.3, "Bi 6s": 0.028, "Bi 6p": 0.21}}, "structure": {"cell": {"a": 5.676, "b": 5.709, "c": 11.397}, "sites": [["Hf", "1a", 0, 0, 0], ["Zr", "2k", 0.2428, 0.5, 0], ["Zr", "2l", 0.25, 0.5, 0.5], ["Zr", "2s", 0.5, 0, 0.1261], ["Zr", "2s", 0.5, 0, 0.3784], ["Zr", "4u", 0, 0.2459, 0.2471], ["Bi", "1c", 0, 0, 0.5], ["Bi", "2t", 0.5, 0.5, 0.2517]], "relaxed_in": "r²SCAN", "starting_structure": "a guess, made by putting other elements into another crystal's structure, and relaxing or resizing it with learned potentials"}, "ground_state": {"method": "r²SCAN", "program": "our DFT code", "energy_above_hull_meV_per_atom": 41, "magnetic_order": "none"}, "notes_on_the_results": {"notes": ["Within 1.5 eV of the Fermi level the density of states, per eV and atom and averaged over about 0.1 eV, is highest (1.49) at −0.40 eV. It stays above half of that from −2.08 to +0.68 eV, which reaches beyond those 1.5 eV. Within 1.5 eV of the Fermi level it is lowest (0.50) at +0.80 eV."]}, "run_times": {"this_property": ["Our DFT code, r²SCAN single point with density of states (16 atoms, 108 k-points, 864-point k-mesh for the density of states): 1.8 min on 16 vCPUs (Intel Xeon)."]}}